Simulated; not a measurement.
{"property": "nucleation of a metal on a surface: a small cluster, flat against heaped", "metal": "Pt", "atoms": 4, "substrate": "Cu(111)", "series": ["Pt clusters on Cu(111), by the number of atoms", "Clusters of 4 atoms on Cu(111), by the metal", "Clusters of 4 Pt atoms, by the substrate"], "slab": "The slab was cut from the bulk crystal, and its lowest 32 atoms are held. Its cell has 64 atoms.", "method": "Plane-wave PAW DFT, with a dipole correction, a 3×3 k-mesh and 0.15 eV of Gaussian smearing, from which the energies are extrapolated to none. r²SCAN+rVV10 (cutoff 570 eV) chose the structures. RPBE (420 eV) and PBEsol (420 eV) relaxed those again wherever they give a value, with no wider search. Each of these has its own lattice constant. In the DFT code each final energy had a search for lower electronic states with collinear spins, which doesn't try every magnetic order. There is no spin–orbit, zero-point or thermal term, and no vibrations were calculated. The free atom is in each method's lowest state, which needn't be the real atom's.", "search": "The learned potentials PET-MAD-S v1.6.0 and PET-OMat-S v1.0.0 (with D3) relaxed 200 random, grown and altered starts, and any that split or came within 4.3 Å of its periodic image was dropped. r²SCAN+rVV10 at 450 eV on a 2×2 k-mesh shifted off Γ began to relax 16 of their low structures, and went on with 8, of which 3 had the full settings. A potential also chose some of the relaxations' steps, but every structure here ends on DFT's own forces (at most 0.06 eV/Å, or 0.08 in the other relaxed methods).", "definitions": "A cluster is heaped if an atom sits on top of others, or stands over 1.2 Å above one and clearly further from the slab, so an upright one counts. Any other is called flat, and can be tilted, puckered or even three-dimensional. Either may be a saddle. One under which a bond of the slab has parted counts apart, as reacted. Reactions, alloying and defects weren't searched for. But for their difference, the energies are of the lower of flat and heaped, and a positive binding is a gain.", "known_errors": "This method missed our own marks against measurements. In r²SCAN+rVV10, dimers' binding on metals had a median error of 47% (0.09 eV; always guessing the measured median gives 34%), too strong in 6 of 14, with the right sign in 10 of 11 changes over 0.1 eV. Lone atoms' binding, nearly all on metals, had a median error of 26% (0.53 eV; always guessing the measured median gives 15%), too strong in 21 of 26, with the right sign in 48 of 62 changes over 0.1 eV. Whether the flat cluster of six is the lower gave the observed wetting in 50 of 59 pairs, and wrongly said 'wets' in 9 and 'does not wet' in 0, while guessing that metals alone are wetted gets 50. No nitride, silica or passivated face was among these. A search of twice the effort from another seed, on 25 random pairs of this sort, ended over 0.1 eV lower for 8 of 129 structures and as much higher for 1 (by at most 1.2 eV, or 11% of that one's binding against free atoms). It found 6 forms that the first hadn't, and missed 3. With a denser mesh (and a metal one layer thicker) or a wider sheet, the binding per atom of 12 clusters of four against free atoms moved by at most 0.09 eV (2%). Heaped less flat moved by at most 0.11 eV (10% of its mean size), but for one case whose new search missed the lowest heap, by 2.0 eV.", "doubts": ["Some of these results are doubtful; see the notes after them."], "energies_eV": {"heaped less flat, for the whole cluster (positive if flat is lower)": {"r²SCAN+rVV10": 1.33, "RPBE": 0.98, "PBEsol": 1.15}, "binding per atom, against lone adatoms": {"r²SCAN+rVV10": 0.5, "RPBE": 0.35, "PBEsol": 0.53}, "binding of the last atom, against a lone adatom": {"r²SCAN+rVV10": 0.59, "RPBE": 0.34, "PBEsol": 0.65}, "energy per atom over the bulk metal": {"r²SCAN+rVV10": 0.88, "RPBE": 0.65, "PBEsol": 0.97}, "binding per atom, against free atoms": {"r²SCAN+rVV10": 5.23, "RPBE": 4.18, "PBEsol": 5.45}, "binding against two clusters, of 2 and 2 atoms": {"r²SCAN+rVV10": 0.98, "RPBE": 0.68, "PBEsol": 1.02}}, "agreement_on_the_sign": {"heaped less flat, for the whole cluster (positive if flat is lower)": "all 3 methods agree", "binding per atom, against lone adatoms": "all 3 methods agree"}, "changes_of_form": ["Of the heaped structures that r²SCAN+rVV10 followed, 3 became flat. So the one that is given may be barely stable, or a saddle."], "structures_in_r²SCAN+rVV10": {"surface_cell_ang": [[10.07, 0.0], [5.04, 8.72]], "flat": {"shape": "planar", "raised_atoms": 0, "distances_between_neighbours_ang": [2.53, 2.6, 2.62, 2.63], "each_atom's_nearest_in_the_slab_ang": ["Cu 2.49, Cu 2.52, Cu 2.57", "Cu 2.47, Cu 2.51, Cu 2.54", "Cu 2.49, Cu 2.49, Cu 2.53", "Cu 2.45, Cu 2.46, Cu 2.52"], "heights_over_the_clean_slab's_highest_atom_but_H_ang": [1.94, 1.99, 2.0, 1.97], "largest_move_of_a_slab_atom_but_H_ang": 0.17, "bader_charge_e": -1.22, "atoms'_Hirshfeld_moments_muB": [0.2, 0.3, 0.3, 0.1], "moment_of_the_cell_muB": 1.0, "work_function_eV": 5.0, "binding_within_the_cluster_lifted_off_and_frozen_eV": 9.72, "binding_of_that_frozen_cluster_to_the_slab_eV": 11.2, "distance_to_its_periodic_image_ang": 5.3, "atoms_from_its_middle_ang": ["Pt 0.44 -0.26 -0.03", "Pt -0.92 1.99 0.02", "Pt -2.19 -0.28 0.03", "Pt 2.67 -1.45 -0.01"], "nearest_slab_atoms_ang": ["Cu 4.08 -0.96 -1.96", "Cu 1.52 -1.00 -2.14", "Cu -1.00 3.46 -1.97", "Cu -0.99 -1.04 -2.02", "Cu -3.54 -0.99 -1.95", "Cu 0.31 1.26 -2.04", "Cu 2.78 -3.14 -1.87", "Cu -2.32 1.26 -1.97", "Cu 2.78 1.17 -1.85"]}, "heaped": {"shape": "three-dimensional", "raised_atoms": 1, "distances_between_neighbours_ang": [2.54, 2.54, 2.54, 2.74, 2.76, 2.76], "each_atom's_nearest_in_the_slab_ang": ["Cu 2.44, Cu 2.44, Cu 2.57", "Cu 2.44, Cu 2.44, Cu 2.56", "Cu 2.44, Cu 2.45, Cu 2.56", "Cu 4.00"], "heights_over_the_clean_slab's_highest_atom_but_H_ang": [1.93, 1.94, 1.94, 3.92], "largest_move_of_a_slab_atom_but_H_ang": 0.13, "bader_charge_e": -0.89, "atoms'_Hirshfeld_moments_muB": [0.4, 0.4, 0.4, 0.5], "moment_of_the_cell_muB": 1.7, "work_function_eV": 4.93, "binding_within_the_cluster_lifted_off_and_frozen_eV": 10.72, "binding_of_that_frozen_cluster_to_the_slab_eV": 8.86, "distance_to_its_periodic_image_ang": 7.3, "atoms_from_its_middle_ang": ["Pt 1.38 0.80 -0.50", "Pt -1.38 0.79 -0.49", "Pt -0.01 -1.59 -0.49", "Pt 0.01 0.01 1.49"], "nearest_slab_atoms_ang": ["Cu 1.24 2.25 -2.45", "Cu 2.57 -0.06 -2.45", "Cu -1.29 2.24 -2.45", "Cu 1.30 -2.25 -2.45", "Cu -2.61 -0.05 -2.44", "Cu -1.34 -2.24 -2.44", "Cu -0.01 -0.01 -2.51", "Cu 3.72 2.15 -2.31", "Cu -3.78 2.15 -2.32", "Cu -0.02 -4.36 -2.32"]}}, "lone_adatom": {"binding_against_the_free_atom_eV": {"r²SCAN+rVV10": 4.73, "RPBE": 3.83, "PBEsol": 4.92}, "in_r²SCAN+rVV10": {"each_atom's_nearest_in_the_slab_ang": ["Cu 2.40, Cu 2.40, Cu 2.41"], "heights_over_the_clean_slab's_highest_atom_but_H_ang": [1.84], "largest_move_of_a_slab_atom_but_H_ang": 0.08, "bader_charge_e": -0.48, "atoms'_Hirshfeld_moments_muB": [0.0], "moment_of_the_cell_muB": 0.0, "work_function_eV": 4.84}}, "free_atom's_unpaired_electrons": {"r²SCAN+rVV10": 2.0, "RPBE": 2.0, "PBEsol": 2.0}, "bulk_metal_cohesive_energy_eV": {"r²SCAN+rVV10": 6.11, "RPBE": 4.83, "PBEsol": 6.41}, "clean_slab_in_r²SCAN+rVV10": {"work_function_eV": 4.93}, "other_runs": "Those of the lone adatom, the clean slab and the other references are in this pair's record of two atoms, and each smaller cluster's in its own.", "notes_on_the_results": {"doubts": ["With 4 Pt a learned potential gave a lower structure that came too near its periodic image, such as an endless chain, so a larger cell may hold a lower and longer shape.", "The program questioned the state or energy of the free atom in PBEsol (fractionally_occupied_shell)."]}, "run_times": ["search for a cluster's structures on the learned potential PET-MAD-S v1.6.0 (68 atoms): 377 s on 8 vCPUs (Intel Xeon).", "search for a cluster's structures on the learned potential PET-OMat-S v1.0.0 (68 atoms): 230 s on 8 vCPUs (Intel Xeon).", "r²SCAN+rVV10 points of a first look at a cluster (first steps chosen on PET-MAD-S v1.6.0, corrected to them), in the DFT code, 7 runs (68 atoms): 65 to 244 s each on 8 vCPUs (AMD EPYC, Intel Xeon).", "r²SCAN+rVV10 points of a first look at a cluster (first steps chosen on PET-OMat-S v1.0.0, corrected to them), in the DFT code, 9 runs (68 atoms): 66 to 211 s each on 8 vCPUs (AMD EPYC, Intel Xeon).", "r²SCAN+rVV10 points that relax a cluster (first steps chosen on PET-OMat-S v1.0.0, corrected to them), in the DFT code, 3 runs (68 atoms): 1,476 to 1,688 s each on 8 vCPUs (AMD EPYC, Intel Xeon).", "r²SCAN+rVV10 points that relax a cluster, with the search for lower states (first steps chosen on PET-OMat-S v1.0.0, corrected to them), in the DFT code (68 atoms): 3,292 s on 16 vCPUs (Intel Xeon 6975P-C).", "r²SCAN+rVV10 points that relax a cluster, with the search for lower states (first steps chosen on PET-MAD-S v1.6.0, corrected to them), in the DFT code, 2 runs (68 atoms): 4,166 to 4,943 s each on 16 vCPUs (AMD EPYC, Intel Xeon Platinum 8488C).", "RPBE points that relax a cluster, with the search for lower states (first steps chosen on PET-MAD-S v1.6.0, corrected to them), in the DFT code, 2 runs (68 atoms): 482 to 652 s each on 16 vCPUs (AMD EPYC, Intel Xeon 6975P-C).", "PBEsol points that relax a cluster, with the search for lower states (first steps chosen on PET-MAD-S v1.6.0, corrected to them), in the DFT code, 2 runs (68 atoms): 334 to 487 s each on 16 vCPUs (AMD EPYC, Intel Xeon 6975P-C).", "r²SCAN+rVV10 single points of a cluster lifted off its slab, with the search for lower states, in the DFT code, 2 runs (4 atoms): 525 to 994 s each on 8 vCPUs (AMD EPYC 9755)."]}